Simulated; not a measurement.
{"material": "P2₁2₁2 Pd₇Se₄(100) on Fd-3m La₂Hf₂O₇(110)", "family": "metals on semiconductors and insulators", "design": {"substrate": "La2Hf2O7", "film": "Pd7Se4", "fit": 1}, "method": "One abrupt interface between two stoichiometric slabs in vacuum, at 0 K, with the film strained to the substrate. Indices are on the axes of each space group's standard setting. Each crystal was relaxed beforehand in r²SCAN+rVV10 in VASP. The learned potential PET-MAD ranked its faces and endings, and with D3 chose the arrangement, and but for magnetic metals and some other magnets set the film's thinning and inner displacements and each slab's far face, which DFT holds as they are. r²SCAN+rVV10 in our DFT code (PAW, 480 eV, dipole correction) relaxed up to 6 Å on each side of the interface, and the same atoms of each slab alone, for up to three pairs of endings. The values are those of the pair with the highest work of separation less the cost of its two cuts, which is the potential's less what the bare slabs gain in DFT. Band edges are those of the unstrained bulk crystals in HSE06, plus any spin–orbit shift from r²SCAN in VASP, lined up by the atoms' potentials in each slab's middle, and followed to the interface along any field there.", "check_against_measurements": {"summary": "The barriers were compared with published measurements on 249 pairs, whatever face was measured and with a pair's two barriers related by its measured gap, and were 0.45 eV off for electrons and 0.53 for holes (root mean square), with the largest misses on wide gaps. Their differences between two substrates under one metal beat predicting none, though for electrons only narrowly without the gaps of over 5 eV, but those between two metals on one substrate didn't: they were 0.44 eV off against 0.38, though 70% of those measured at 0.2 eV or more had the right sign. The works were compared with those of 62 pairs, mostly from liquid drops on ceramics or glass and then raised by 28% (the median by which the solid metals' calculated surface energies exceed their liquids' measured surface tensions), and were 0.76 J/m² too high on average, most of all on nitrides, SiC and diamond, and their differences were worse than predicting none (1.04 against 0.54 J/m²). The dipole is unchecked. Where two metals' barriers were calculated to differ by 0.65 eV or more, the measured difference was typically a third of that, so a ranking of metals is the calculation's, and may not hold in real contacts. The 25 electron barriers that were calculated at 0.6 eV or less, with 1.5 eV or more for holes, were 0.5 eV too low on average. About a fifth of the library was added after this comparison: most of its magnets, ordered alloys and semimetals, every crystal of over 24 atoms, and those with Pr, Nd or a noble gas. Eleven electron barriers with those metals, seven of them Cr's, were then 0.77 eV off, or 0.43 without Cr on BN, which was 2.2 eV too low. Three more were stopped unfinished.", "properties": {"electron barrier": {"bar": "missed, with an error in a change of substrate of 0.63 eV, against a bar of 0.40 and 1.31 for predicting no change", "least_change_taken_as_resolved": "0.65 eV"}, "hole barrier": {"bar": "missed, with an error in a change of substrate of 0.80 eV, against a bar of 0.40 and 1.71 for predicting no change", "least_change_taken_as_resolved": "0.8 eV"}}, "failed": {"a barrier's change between two metals on one substrate": "an error of 0.44 eV, against a bar of 0.40 and 0.38 for predicting no change", "work of separation": "an error in a change of 1.04 J/m², against a bar of 0.45 and 0.54 for predicting no change"}}, "known_limit": "Against measurements of liquid metals on crystals with a gap, this method's works of separation did worse than predicting no change. They are those of ideal, clean faces, and can be many times the measured ones, above all on diamond, SiC and nitrides. Our DFT code often warns that a k-mesh, which is shifted off Γ, lacks the crystal's symmetry. For 107 bulk crystals with that warning, the HSE06 gaps were within 0.1 eV of VASP's. Its effect on the slabs is untested.", "warnings": ["Nothing tests how far the two crystals would react in time, or whether this interface could be grown. Other faces, endings or oxygen contents can give very different values."], "caution": "Some of these results are doubtful; see the notes after them.", "substrate": {"formula": "La2Hf2O7", "space_group": "Fd-3m", "lattice_lengths_A": [10.736, 10.736, 10.736], "face": "(110)", "cells_in_the_ending": 1, "outer_planes_before_relaxing": "O₂, LaHf at 0.3 Å, O₂ at 0.7 Å, La₂Hf₂O₆ at 2.2 Å (the cut goes through a plane of O₄, and leaves it partly filled, with O₂)", "on_the_relaxed_bare_face": "each element's outermost atom lies at a depth of 0.0 Å for O, 0.2 Å for La and 0.3 Å for Hf", "hse06_gap_eV": 5.9, "r2scan_rvv10_gap_without_spin_orbit_coupling_eV": 4.76, "spin_orbit_coupling_included": true, "bare_ionisation_energy_eV": 6.66, "bare_electron_affinity_eV": 0.76}, "film": {"formula": "Pd7Se4", "space_group": "P2_12_12", "lattice_lengths_A": [6.988, 10.298, 5.315], "face": "(100)", "cells_in_the_ending": 1, "outer_planes_before_relaxing": "Pd, PdSe at 0.9 Å, Pd₂ at 1.4 Å, PdSe₂ at 2.2 Å", "on_the_relaxed_bare_face": "each element's outermost atom lies at a depth of 0.0 Å for Se and 0.1 Å for Pd", "note": "The lattice lengths are the unstrained crystal's, and the bare levels the strained film's.", "bare_work_function_eV": 5.06}, "fit": "3 cells of Pd₇Se₄(100) on 2 of La₂Hf₂O₇(110), with [010] along [001], in 163.0 Å² and 352 atoms; the film is strained by +4.2% and −4.8% in the plane and +1.0% along its normal", "values": {"electron_barrier_eV": 3.09, "hole_barrier_eV": 2.82, "work_of_separation_J_per_m2": 0.79, "shortest_distance_across_A": 2.11, "interface_dipole_eV": 1.21}, "standard_errors": {}, "definitions": {"electron_barrier_eV": "The substrate's conduction edge less the Fermi level.", "hole_barrier_eV": "The Fermi level less the substrate's valence edge.", "work_of_separation_J_per_m2": "The energy to part the interface into two relaxed slabs, with the film still strained.", "shortest_distance_across_A": "The shortest distance between an atom of the substrate and one of the film.", "interface_dipole_eV": "How far joining raises the film's levels against the substrate's, from where a common vacuum level puts them."}, "search": ["the learned potential PET-MAD, with D3's dispersion, relaxed 48 placings of 3 pairs of endings, and has a work of separation of 1.01 J/m² for this one", "La₂Hf₂O₇ ends, before relaxing and in one cell of its face, in O₂, LaHf at 0.3 Å, O₂ at 0.7 Å, La₂Hf₂O₆ at 2.2 Å (the cut goes through a plane of O₄, and leaves it partly filled, with O₂)", "Pd₇Se₄ ends, before relaxing and in one cell of its face, in Pd, PdSe at 0.9 Å, Pd₂ at 1.4 Å, PdSe₂ at 2.2 Å", "Pd₇Se₄ is chiral, and the search may have laid it in either hand"], "other_endings": ["in the same DFT with Pd₇Se₄ ending in PdSe, Pd₂ at 0.6 Å, PdSe₂ at 1.3 Å, Pd₂ at 2.1 Å, which ranks 0.08 J/m² behind: electron barrier 3.16 eV, hole barrier 2.75 eV, dipole +1.04 eV and work of separation 0.93 J/m², with a bare work function of 4.96 eV for Pd₇Se₄ and Pd–O nearest across (its joined cell's furthest atom, of Pd, moved 0.68 Å)", "in the same DFT with Pd₇Se₄ ending in Se, Pd₂ at 0.5 Å, PdSe₂ at 1.2 Å, Pd₂ at 2.0 Å, which ranks 0.23 J/m² behind: electron barrier 3.35 eV, hole barrier 2.55 eV, dipole +1.04 eV and work of separation 0.77 J/m², with a bare work function of 5.15 eV for Pd₇Se₄ and Pd–O nearest across (its joined cell's furthest atom, of Pd, moved 0.55 Å)"], "bonding": "shortest distance across 2.11 Å (Pd–O, the film's atom first); contacts within 1.17 times their covalent radii and 0.7 Å of both atoms' shortest: Pd–O 4.3 per nm² at 2.11–2.26 Å, Pd–La 3.1 per nm² at 2.86–4.03 Å, Pd–Hf 2.5 per nm² at 2.88–3.41 Å, Se–La 0.6 per nm² at 3.30 Å, Se–Hf 0.6 per nm² at 3.43 Å", "structure": {"cell_A": [[0.0, 10.736, 0.0], [-15.183, 0.0, 0.0], [0.0, 0.0, 48.0]], "symbols": "O O La Hf O O La La Hf Hf O O O O O O O O O O La La Hf Hf O O O O La La Hf Hf O O O O O O O O O O La La Hf Hf O O O O La La Hf Hf O O O O O O O O O O La La Hf Hf O O O O La La Hf Hf O O O O O O O O O O La La Hf Hf O O O O La La Hf Hf O O O O O O O O La Hf O O O O La Hf O O La La Hf Hf O O O O O O O O O O La La Hf Hf O O O O La La Hf Hf O O O O O O O O O O La La Hf Hf O O O O La La Hf Hf O O O O O O O O O O La La Hf Hf O O O O La La Hf Hf O O O O O O O O O O La La Hf Hf O O O O La La Hf Hf O O O O O O O O La Hf O O Se Pd Pd Pd Se Se Pd Pd Se Pd Pd Se Pd Pd Pd Se Se Pd Pd Se Pd Pd Se Pd Pd Pd Se Se Pd Pd Se Pd Pd Se Pd Pd Pd Se Se Pd Pd Se Pd Pd Se Pd Pd Pd Se Se Pd Pd Se Pd Pd Se Pd Pd Pd Se Se Pd Pd Se Pd Pd Se Pd Pd Pd Se Se Pd Pd Se Pd Pd Se Pd Pd Pd Se Se Pd Pd Se Pd Pd Se Pd Pd Pd Se Se Pd Pd Se Pd Pd Se Pd Pd Pd Se Se Pd Pd Se Pd Pd Se Pd Pd Pd Se Se Pd Pd Se Pd Pd Se Pd Pd Pd Se Se Pd Pd Se Pd Pd", "substrate_atoms": 220, "positions_from_the_learned_potential_A": [[-1.69, 8.11, 7.26], [-5.9, 8.11, 7.25], [-3.8, 9.57, 7.46], [-0.0, 9.23, 7.6], [-6.12, 0.01, 7.81], [-1.47, 0.01, 7.81], [-5.67, 6.7, 9.23], [-1.92, 6.7, 9.22], [-5.79, 1.2, 9.42], [-1.8, 1.2, 9.42], [-3.8, 8.3, 9.28], [-15.18, 5.51, 9.36], [-15.18, 2.12, 9.35], [-3.8, 0.72, 9.09], [-15.18, 8.55, 9.41], [-3.8, 5.18, 9.33], [-6.01, 10.7, 10.92], [-5.34, 2.7, 10.78], [-2.26, 2.7, 10.78], [-1.58, 10.7, 10.92], [-0.0, 4.04, 11.08], [-3.8, 9.26, 11.32], [-7.59, 9.32, 11.31], [-3.8, 4.1, 11.11], [-1.58, 8.07, 11.59], [-2.24, 5.36, 11.6], [-5.36, 5.36, 11.6], [-6.01, 8.07, 11.59], [-1.9, 1.34, 13.13], [-5.69, 1.34, 13.13], [-1.9, 6.71, 13.13], [-5.69, 6.71, 13.13], [-0.0, 2.68, 13.13], [-3.8, 10.74, 13.13], [-3.8, 7.57, 13.13], [-7.59, 5.85, 13.13], [-3.8, 3.16, 13.13], [-7.59, 10.26, 13.13], [-2.24, 5.37, 14.68], [-1.56, 8.05, 14.68], [-6.03, 8.05, 14.68], [-5.35, 5.37, 14.68], [-3.8, 9.39, 15.02], [-7.59, 4.03, 15.02], [-3.8, 4.03, 15.02], [-7.59, 9.39, 15.02], [-5.35, 2.68, 15.36], [-6.03, 10.74, 15.36], [-1.56, 10.74, 15.36], [-2.24, 2.68, 15.36], [-5.69, 6.71, 16.92], [-1.9, 6.71, 16.92], [-5.69, 1.34, 16.92], [-1.9, 1.34, 16.92], [-3.8, 8.05, 16.92], [-7.59, 5.37, 16.92], [-7.59, 2.2, 16.92], [-3.8, 0.48, 16.92], [-7.59, 8.53, 16.92], [-3.8, 4.89, 16.92], [-6.03, 0.0, 18.48], [-5.35, 2.68, 18.48], [-2.24, 2.68, 18.48], [-1.56, 0.0, 18.48], [-7.59, 4.03, 18.82], [-3.8, 9.39, 18.82], [-7.59, 9.39, 18.82], [-3.8, 4.03, 18.82], [-1.56, 8.05, 19.16], [-2.24, 5.37, 19.16], [-5.35, 5.37, 19.16], [-6.03, 8.05, 19.16], [-1.93, 1.4, 20.7], [-5.67, 1.4, 20.69], [-1.89, 6.69, 20.71], [-5.7, 6.68, 20.72], [-7.58, 2.71, 20.74], [-3.8, 10.73, 20.72], [-3.8, 7.56, 20.7], [-7.6, 5.86, 20.67], [-3.79, 3.17, 20.73], [-7.61, 10.25, 20.71], [-2.21, 5.35, 22.25], [-1.59, 8.06, 22.26], [-6.04, 8.09, 22.19], [-5.37, 5.32, 22.21], [-3.86, 9.24, 22.58], [-7.57, 4.07, 22.77], [-3.8, 4.13, 22.71], [-7.59, 9.31, 22.55], [-5.3, 2.7, 23.0], [-6.03, 10.71, 22.87], [-1.54, 0.01, 22.89], [-2.26, 2.72, 23.0], [-5.62, 6.55, 25.02], [-1.93, 6.66, 24.59], [-5.73, 1.24, 24.34], [-1.84, 1.28, 24.35], [-3.88, 8.18, 24.62], [-7.55, 5.48, 24.51], [-7.57, 2.07, 24.35], [-3.77, 0.5, 24.45], [-7.53, 8.52, 24.51], [-3.81, 5.15, 24.49], [-6.06, 10.65, 25.91], [-1.43, 10.67, 25.91], [-3.63, 9.72, 26.34], [-7.65, 9.34, 26.29], [-1.64, 8.04, 26.65], [-6.13, 8.04, 26.99], [-9.28, 8.11, 7.26], [-13.5, 8.11, 7.25], [-11.39, 9.57, 7.46], [-7.59, 9.23, 7.6], [-13.71, 0.01, 7.81], [-9.07, 0.01, 7.81], [-13.26, 6.7, 9.23], [-9.52, 6.7, 9.22], [-13.38, 1.2, 9.42], [-9.4, 1.2, 9.42], [-11.39, 8.3, 9.28], [-7.59, 5.51, 9.36], [-7.59, 2.12, 9.35], [-11.39, 0.72, 9.09], [-7.59, 8.55, 9.41], [-11.39, 5.18, 9.33], [-13.6, 10.7, 10.92], [-12.93, 2.7, 10.78], [-9.85, 2.7, 10.78], [-9.17, 10.7, 10.92], [-7.59, 4.04, 11.08], [-11.39, 9.26, 11.32], [-0.0, 9.32, 11.31], [-11.39, 4.1, 11.11], [-9.17, 8.07, 11.59], [-9.83, 5.36, 11.6], [-12.95, 5.36, 11.6], [-13.6, 8.07, 11.59], [-9.49, 1.34, 13.13], [-13.29, 1.34, 13.13], [-9.49, 6.71, 13.13], [-13.29, 6.71, 13.13], [-7.59, 2.68, 13.13], [-11.39, 10.74, 13.13], [-11.39, 7.57, 13.13], [0.0, 5.85, 13.13], [-11.39, 3.16, 13.13], [0.0, 10.26, 13.13], [-9.83, 5.37, 14.68], [-9.15, 8.05, 14.68], [-13.63, 8.05, 14.68], [-12.95, 5.37, 14.68], [-11.39, 9.39, 15.02], [0.0, 4.03, 15.02], [-11.39, 4.03, 15.02], [0.0, 9.39, 15.02], [-12.95, 2.68, 15.36], [-13.63, 10.74, 15.36], [-9.15, 10.74, 15.36], [-9.83, 2.68, 15.36], [-13.29, 6.71, 16.92], [-9.49, 6.71, 16.92], [-13.29, 1.34, 16.92], [-9.49, 1.34, 16.92], [-11.39, 8.05, 16.92], [0.0, 5.37, 16.92], [0.0, 2.2, 16.92], [-11.39, 0.48, 16.92], [0.0, 8.53, 16.92], [-11.39, 4.89, 16.92], [-13.63, 0.0, 18.48], [-12.95, 2.68, 18.48], [-9.83, 2.68, 18.48], [-9.15, 0.0, 18.48], [0.0, 4.03, 18.82], [-11.39, 9.39, 18.82], [0.0, 9.39, 18.82], [-11.39, 4.03, 18.82], [-9.15, 8.05, 19.16], [-9.83, 5.37, 19.16], [-12.95, 5.37, 19.16], [-13.63, 8.05, 19.16], [-9.51, 1.41, 20.71], [-13.26, 1.41, 20.72], [-9.48, 6.68, 20.71], [-13.29, 6.68, 20.71], [-0.01, 2.7, 20.74], [-11.39, 0.03, 20.69], [-11.38, 7.58, 20.71], [-15.18, 5.88, 20.67], [-11.39, 3.18, 20.74], [-15.17, 10.24, 20.71], [-9.8, 5.35, 22.24], [-9.16, 8.03, 22.29], [-13.62, 8.06, 22.25], [-12.96, 5.35, 22.25], [-11.4, 9.31, 22.55], [-15.18, 4.03, 22.78], [-11.38, 4.09, 22.75], [-0.01, 9.33, 22.55], [-12.91, 2.71, 23.06], [-13.63, 0.0, 22.92], [-9.19, 10.71, 22.89], [-9.85, 2.72, 23.01], [-13.23, 6.63, 24.55], [-9.51, 6.68, 24.57], [-13.36, 1.23, 24.44], [-9.43, 1.23, 24.37], [-11.4, 8.19, 24.49], [-0.01, 5.45, 24.51], [-0.01, 2.12, 24.44], [-11.4, 0.58, 24.56], [-0.01, 8.49, 24.47], [-11.35, 5.14, 24.5], [-13.7, 10.62, 25.91], [-9.08, 0.01, 25.93], [-11.45, 9.59, 26.38], [-15.13, 9.21, 26.3], [-9.44, 8.16, 26.52], [-13.42, 8.02, 26.53], [-6.44, 7.84, 40.75], [-2.98, 9.57, 40.27], [-4.61, 3.19, 39.93], [-6.43, 5.67, 39.53], [-3.86, 5.51, 39.61], [-4.74, 0.56, 40.0], [-4.76, 8.01, 39.05], [-2.91, 1.53, 38.74], [-6.36, 3.22, 38.29], [-6.25, 10.2, 38.39], [-2.94, 4.77, 37.39], [-3.02, 8.76, 37.44], [-6.38, 7.13, 37.01], [-4.6, 2.64, 36.72], [-2.93, 0.26, 36.12], [-5.45, 0.27, 36.14], [-4.67, 5.75, 36.08], [-4.58, 8.64, 35.51], [-6.31, 4.25, 35.24], [-2.98, 2.66, 34.89], [-2.82, 6.57, 34.8], [-6.35, 1.21, 33.93], [-6.19, 8.03, 33.83], [-2.87, 9.62, 33.49], [-4.6, 3.28, 33.21], [-6.2, 5.62, 32.66], [-3.69, 5.62, 32.62], [-4.5, 0.4, 32.64], [-4.56, 8.02, 32.03], [-2.79, 1.78, 31.68], [-6.01, 3.28, 31.22], [-6.3, 10.17, 31.38], [-2.88, 4.69, 30.43], [-2.9, 8.58, 30.36], [-6.21, 6.93, 30.14], [-4.4, 2.67, 29.39], [-2.9, 0.2, 29.35], [-5.36, 0.27, 29.26], [-4.58, 5.6, 28.93], [-4.72, 8.6, 28.69], [-6.43, 4.25, 28.09], [-3.65, 2.89, 26.86], [-2.89, 6.77, 27.77], [-5.86, 1.72, 27.23], [-11.5, 7.84, 40.75], [-8.04, 9.57, 40.27], [-9.67, 3.19, 39.93], [-11.49, 5.67, 39.53], [-8.92, 5.51, 39.61], [-9.8, 0.56, 40.0], [-9.82, 8.01, 39.05], [-7.97, 1.53, 38.74], [-11.42, 3.22, 38.29], [-11.31, 10.2, 38.39], [-8.01, 4.77, 37.39], [-8.08, 8.76, 37.44], [-11.44, 7.13, 37.01], [-9.66, 2.64, 36.72], [-7.99, 0.26, 36.12], [-10.51, 0.27, 36.14], [-9.73, 5.75, 36.08], [-9.64, 8.64, 35.51], [-11.37, 4.25, 35.24], [-8.05, 2.66, 34.89], [-7.89, 6.57, 34.8], [-11.41, 1.21, 33.93], [-11.26, 8.03, 33.83], [-7.93, 9.62, 33.49], [-9.66, 3.28, 33.21], [-11.28, 5.64, 32.59], [-8.73, 5.59, 32.61], [-9.59, 0.4, 32.58], [-9.63, 7.99, 32.07], [-7.85, 1.8, 31.66], [-11.22, 3.44, 31.29], [-11.39, 10.13, 31.27], [-7.79, 4.76, 30.43], [-7.9, 8.57, 30.56], [-11.04, 6.97, 29.94], [-9.55, 2.92, 29.58], [-7.85, 0.54, 29.08], [-10.37, 0.19, 29.13], [-9.46, 5.55, 28.81], [-9.19, 8.69, 28.58], [-11.54, 4.54, 27.97], [-8.18, 2.61, 27.58], [-7.6, 6.68, 27.85], [-10.69, 2.02, 27.28], [-1.38, 7.84, 40.75], [-13.1, 9.57, 40.27], [-14.73, 3.19, 39.93], [-1.36, 5.67, 39.53], [-13.98, 5.51, 39.61], [-14.86, 0.56, 40.0], [-14.88, 8.01, 39.05], [-13.03, 1.53, 38.74], [-1.29, 3.22, 38.29], [-1.19, 10.2, 38.39], [-13.07, 4.77, 37.39], [-13.14, 8.76, 37.44], [-1.32, 7.13, 37.01], [-14.72, 2.64, 36.72], [-13.05, 0.26, 36.12], [-0.39, 0.27, 36.14], [-14.8, 5.75, 36.08], [-14.7, 8.64, 35.51], [-1.25, 4.25, 35.24], [-13.11, 2.66, 34.89], [-12.95, 6.57, 34.8], [-1.29, 1.21, 33.93], [-1.13, 8.03, 33.83], [-12.99, 9.62, 33.49], [-14.73, 3.28, 33.21], [-1.16, 5.62, 32.6], [-13.8, 5.6, 32.56], [-14.63, 0.37, 32.6], [-14.64, 7.93, 32.01], [-12.94, 1.82, 31.67], [-1.03, 3.34, 31.27], [-1.17, 10.07, 31.32], [-12.94, 4.92, 30.26], [-12.88, 8.44, 30.38], [-1.23, 6.85, 29.99], [-14.71, 2.92, 29.33], [-12.83, 0.78, 29.02], [-0.27, 0.52, 29.08], [-15.01, 5.33, 28.78], [-14.9, 8.9, 29.13], [-1.86, 4.23, 27.96], [-13.04, 2.73, 27.39], [-13.23, 6.82, 28.25], [-1.66, 1.6, 27.33]], "relaxed_positions_A": [[-1.69, 8.11, 7.26], [-5.9, 8.11, 7.25], [-3.8, 9.57, 7.46], [-0.0, 9.23, 7.6], [-6.12, 0.01, 7.81], [-1.47, 0.01, 7.81], [-5.67, 6.7, 9.23], [-1.92, 6.7, 9.22], [-5.79, 1.2, 9.42], [-1.8, 1.2, 9.42], [-3.8, 8.3, 9.28], [-15.18, 5.51, 9.36], [-15.18, 2.12, 9.35], [-3.8, 0.72, 9.09], [-15.18, 8.55, 9.41], [-3.8, 5.18, 9.33], [-6.01, 10.7, 10.92], [-5.34, 2.7, 10.78], [-2.26, 2.7, 10.78], [-1.58, 10.7, 10.92], [-0.0, 4.04, 11.08], [-3.8, 9.26, 11.32], [-7.59, 9.32, 11.31], [-3.8, 4.1, 11.11], [-1.58, 8.07, 11.59], [-2.24, 5.36, 11.6], [-5.36, 5.36, 11.6], [-6.01, 8.07, 11.59], [-1.9, 1.34, 13.13], [-5.69, 1.34, 13.13], [-1.9, 6.71, 13.13], [-5.69, 6.71, 13.13], [0.0, 2.68, 13.13], [-3.8, 10.74, 13.13], [-3.8, 7.57, 13.13], [-7.59, 5.85, 13.13], [-3.8, 3.16, 13.13], [-7.59, 10.26, 13.13], [-2.24, 5.37, 14.68], [-1.56, 8.05, 14.68], [-6.03, 8.05, 14.68], [-5.35, 5.37, 14.68], [-3.8, 9.39, 15.02], [-7.59, 4.03, 15.02], [-3.8, 4.03, 15.02], [-7.59, 9.39, 15.02], [-5.35, 2.68, 15.36], [-6.03, 10.74, 15.36], [-1.56, 10.74, 15.36], [-2.24, 2.68, 15.36], [-5.69, 6.71, 16.92], [-1.9, 6.71, 16.92], [-5.69, 1.34, 16.92], [-1.9, 1.34, 16.92], [-3.8, 8.05, 16.92], [-7.59, 5.37, 16.92], [-7.59, 2.2, 16.92], [-3.8, 0.48, 16.92], [-7.59, 8.53, 16.92], [-3.8, 4.89, 16.92], [-6.03, 0.0, 18.48], [-5.35, 2.68, 18.48], [-2.24, 2.68, 18.48], [-1.56, 0.0, 18.48], [-7.59, 4.03, 18.82], [-3.8, 9.39, 18.82], [-7.59, 9.39, 18.82], [-3.8, 4.03, 18.82], [-1.56, 8.05, 19.16], [-2.24, 5.37, 19.16], [-5.35, 5.37, 19.16], [-6.03, 8.05, 19.16], [-1.92, 1.4, 20.68], [-5.67, 1.4, 20.68], [-1.89, 6.69, 20.71], [-5.7, 6.68, 20.72], [-7.58, 2.71, 20.76], [-3.8, 10.74, 20.73], [-3.8, 7.56, 20.72], [-7.59, 5.87, 20.68], [-3.79, 3.18, 20.74], [-7.62, 10.25, 20.72], [-2.21, 5.36, 22.26], [-1.57, 8.06, 22.27], [-6.05, 8.08, 22.21], [-5.38, 5.34, 22.24], [-3.86, 9.26, 22.57], [-7.57, 4.06, 22.77], [-3.8, 4.14, 22.72], [-7.6, 9.31, 22.55], [-5.3, 2.71, 23.03], [-6.03, 10.71, 22.88], [-1.53, 0.0, 22.9], [-2.25, 2.73, 23.02], [-5.63, 6.58, 24.92], [-1.92, 6.69, 24.54], [-5.73, 1.24, 24.34], [-1.83, 1.29, 24.35], [-3.87, 8.21, 24.63], [-7.57, 5.49, 24.53], [-7.57, 2.09, 24.4], [-3.77, 0.55, 24.49], [-7.54, 8.54, 24.52], [-3.8, 5.17, 24.49], [-6.06, 10.65, 25.92], [-1.43, 10.69, 25.94], [-3.62, 9.73, 26.34], [-7.65, 9.36, 26.29], [-1.66, 8.06, 26.66], [-6.14, 8.02, 26.99], [-9.28, 8.11, 7.26], [-13.5, 8.11, 7.25], [-11.39, 9.57, 7.46], [-7.59, 9.23, 7.6], [-13.71, 0.01, 7.81], [-9.07, 0.01, 7.81], [-13.26, 6.7, 9.23], [-9.52, 6.7, 9.22], [-13.38, 1.2, 9.42], [-9.4, 1.2, 9.42], [-11.39, 8.3, 9.28], [-7.59, 5.51, 9.36], [-7.59, 2.12, 9.35], [-11.39, 0.72, 9.09], [-7.59, 8.55, 9.41], [-11.39, 5.18, 9.33], [-13.6, 10.7, 10.92], [-12.93, 2.7, 10.78], [-9.85, 2.7, 10.78], [-9.17, 10.7, 10.92], [-7.59, 4.04, 11.08], [-11.39, 9.26, 11.32], [-0.0, 9.32, 11.31], [-11.39, 4.1, 11.11], [-9.17, 8.07, 11.59], [-9.83, 5.36, 11.6], [-12.95, 5.36, 11.6], [-13.6, 8.07, 11.59], [-9.49, 1.34, 13.13], [-13.29, 1.34, 13.13], [-9.49, 6.71, 13.13], [-13.29, 6.71, 13.13], [-7.59, 2.68, 13.13], [-11.39, 10.74, 13.13], [-11.39, 7.57, 13.13], [0.0, 5.85, 13.13], [-11.39, 3.16, 13.13], [0.0, 10.26, 13.13], [-9.83, 5.37, 14.68], [-9.15, 8.05, 14.68], [-13.63, 8.05, 14.68], [-12.95, 5.37, 14.68], [-11.39, 9.39, 15.02], [0.0, 4.03, 15.02], [-11.39, 4.03, 15.02], [0.0, 9.39, 15.02], [-12.95, 2.68, 15.36], [-13.63, 10.74, 15.36], [-9.15, 10.74, 15.36], [-9.83, 2.68, 15.36], [-13.29, 6.71, 16.92], [-9.49, 6.71, 16.92], [-13.29, 1.34, 16.92], [-9.49, 1.34, 16.92], [-11.39, 8.05, 16.92], [0.0, 5.37, 16.92], [0.0, 2.2, 16.92], [-11.39, 0.48, 16.92], [0.0, 8.53, 16.92], [-11.39, 4.89, 16.92], [-13.63, 0.0, 18.48], [-12.95, 2.68, 18.48], [-9.83, 2.68, 18.48], [-9.15, 0.0, 18.48], [0.0, 4.03, 18.82], [-11.39, 9.39, 18.82], [0.0, 9.39, 18.82], [-11.39, 4.03, 18.82], [-9.15, 8.05, 19.16], [-9.83, 5.37, 19.16], [-12.95, 5.37, 19.16], [-13.63, 8.05, 19.16], [-9.51, 1.41, 20.7], [-13.26, 1.41, 20.71], [-9.48, 6.67, 20.71], [-13.3, 6.67, 20.71], [-0.0, 2.71, 20.75], [-11.39, 0.03, 20.7], [-11.38, 7.57, 20.71], [-15.18, 5.87, 20.68], [-11.39, 3.19, 20.74], [-15.16, 10.25, 20.72], [-9.8, 5.35, 22.26], [-9.15, 8.03, 22.29], [-13.62, 8.04, 22.26], [-12.96, 5.35, 22.26], [-11.4, 9.27, 22.51], [-15.17, 4.03, 22.78], [-11.38, 4.09, 22.75], [0.01, 9.33, 22.55], [-12.93, 2.71, 23.05], [-13.58, -0.02, 22.95], [-9.22, 10.69, 22.93], [-9.84, 2.71, 23.01], [-13.24, 6.65, 24.55], [-9.52, 6.69, 24.56], [-13.37, 1.24, 24.44], [-9.41, 1.25, 24.38], [-11.4, 8.23, 24.51], [-0.01, 5.48, 24.5], [-0.01, 2.13, 24.48], [-11.39, 0.78, 24.78], [-0.01, 8.52, 24.48], [-11.36, 5.15, 24.51], [-13.72, 10.64, 25.93], [-9.06, 0.03, 25.96], [-11.46, 9.59, 26.39], [-15.13, 9.22, 26.32], [-9.43, 8.17, 26.56], [-13.43, 8.04, 26.56], [-6.46, 7.8, 40.79], [-2.99, 9.53, 40.31], [-4.63, 3.15, 39.97], [-6.44, 5.64, 39.57], [-3.88, 5.48, 39.65], [-4.76, 0.52, 40.04], [-4.77, 7.98, 39.09], [-2.93, 1.49, 38.78], [-6.37, 3.18, 38.33], [-6.27, 10.16, 38.43], [-2.96, 4.74, 37.43], [-3.04, 8.72, 37.48], [-6.4, 7.09, 37.05], [-4.62, 2.6, 36.76], [-2.95, 0.22, 36.16], [-5.47, 0.23, 36.18], [-4.69, 5.72, 36.12], [-4.6, 8.6, 35.55], [-6.33, 4.21, 35.28], [-3.0, 2.62, 34.93], [-2.84, 6.54, 34.84], [-6.37, 1.17, 33.97], [-6.21, 7.99, 33.87], [-2.89, 9.58, 33.53], [-4.62, 3.24, 33.25], [-6.22, 5.57, 32.68], [-3.72, 5.62, 32.65], [-4.51, 0.36, 32.69], [-4.62, 8.04, 32.05], [-2.84, 1.77, 31.72], [-6.03, 3.27, 31.26], [-6.33, 10.16, 31.42], [-2.87, 4.68, 30.46], [-2.94, 8.57, 30.37], [-6.24, 6.89, 30.15], [-4.39, 2.68, 29.35], [-2.93, 0.22, 29.38], [-5.37, 0.21, 29.26], [-4.56, 5.58, 28.96], [-4.75, 8.53, 28.67], [-6.43, 4.24, 28.1], [-3.63, 2.95, 26.88], [-2.9, 6.76, 27.77], [-5.84, 1.73, 27.25], [-11.52, 7.8, 40.79], [-8.06, 9.53, 40.31], [-9.69, 3.15, 39.97], [-11.51, 5.64, 39.57], [-8.94, 5.48, 39.65], [-9.82, 0.52, 40.04], [-9.84, 7.98, 39.09], [-7.99, 1.49, 38.78], [-11.44, 3.18, 38.33], [-11.33, 10.16, 38.43], [-8.02, 4.74, 37.43], [-8.1, 8.72, 37.48], [-11.46, 7.09, 37.05], [-9.68, 2.6, 36.76], [-8.01, 0.22, 36.16], [-10.53, 0.23, 36.18], [-9.75, 5.72, 36.12], [-9.66, 8.6, 35.55], [-11.39, 4.21, 35.28], [-8.06, 2.62, 34.93], [-7.9, 6.54, 34.84], [-11.43, 1.17, 33.97], [-11.27, 7.99, 33.87], [-7.95, 9.58, 33.53], [-9.68, 3.24, 33.25], [-11.29, 5.61, 32.63], [-8.75, 5.55, 32.63], [-9.59, 0.36, 32.64], [-9.65, 8.0, 32.11], [-7.87, 1.8, 31.71], [-11.24, 3.4, 31.35], [-11.39, 10.13, 31.34], [-7.81, 4.7, 30.41], [-7.9, 8.53, 30.61], [-11.04, 7.02, 29.98], [-9.59, 2.86, 29.61], [-7.85, 0.54, 29.11], [-10.38, 0.21, 29.2], [-9.47, 5.58, 28.88], [-9.16, 8.68, 28.62], [-11.48, 4.47, 28.04], [-8.18, 2.59, 27.63], [-7.63, 6.68, 27.85], [-10.68, 1.98, 27.26], [-1.4, 7.8, 40.79], [-13.12, 9.53, 40.31], [-14.75, 3.15, 39.97], [-1.38, 5.64, 39.57], [-14.0, 5.48, 39.65], [-14.88, 0.52, 40.04], [-14.9, 7.98, 39.09], [-13.05, 1.49, 38.78], [-1.31, 3.18, 38.33], [-1.21, 10.16, 38.43], [-13.09, 4.74, 37.43], [-13.16, 8.72, 37.48], [-1.34, 7.09, 37.05], [-14.74, 2.6, 36.76], [-13.07, 0.22, 36.16], [-0.41, 0.23, 36.18], [-14.81, 5.72, 36.12], [-14.72, 8.6, 35.55], [-1.27, 4.21, 35.28], [-13.13, 2.62, 34.93], [-12.97, 6.54, 34.84], [-1.31, 1.17, 33.97], [-1.15, 7.99, 33.87], [-13.01, 9.58, 33.53], [-14.74, 3.24, 33.25], [-1.18, 5.61, 32.63], [-13.82, 5.61, 32.6], [-14.65, 0.33, 32.65], [-14.7, 7.97, 32.02], [-12.98, 1.8, 31.72], [-1.06, 3.33, 31.34], [-1.23, 10.07, 31.36], [-12.89, 4.91, 30.3], [-12.89, 8.46, 30.42], [-1.26, 6.84, 29.98], [-14.7, 2.91, 29.45], [-12.87, 0.65, 29.1], [-0.3, 0.52, 29.11], [-14.97, 5.31, 28.86], [-14.91, 8.9, 29.17], [-1.81, 4.24, 28.02], [-13.05, 2.68, 27.54], [-13.21, 6.81, 28.28], [-1.67, 1.62, 27.37]], "largest_force_eV_per_A": 0.067}, "notes_on_the_results": {"warnings": ["La₂Hf₂O₇'s bare levels, and so the dipole, are those of its partly filled plane, and may be far from a real surface's. So may the line-up, where the crystals hardly bond.", "The joined cell has rearranged, moving an atom of Se in Pd₇Se₄ by 1.2 Å, and another search could end elsewhere.", "Alone, the slab of Pd₇Se₄ has rearranged, moving an atom of Pd by 2.4 Å. Its bare levels are that slab's, and the work is measured against it."]}, "run_times": ["structure search with the learned potential PET-MAD and D3 (352 atoms): 1,871 s on 16 vCPUs (AMD EPYC).", "r²SCAN+rVV10 potentials and edges of a bulk crystal in our DFT code (22 atoms): 9 s on 16 vCPUs (AMD EPYC).", "HSE06 band edges of a bulk crystal in our DFT code (22 atoms): 20 s on 60 vCPUs (AMD EPYC).", "r²SCAN+rVV10 relaxation of a slab in our DFT code, 3 runs (352 atoms): 2,310 to 2,389 s each on 60 vCPUs (AMD EPYC, Intel Xeon).", "r²SCAN+rVV10 single point of a slab in our DFT code, 3 runs (352 atoms): 775 to 937 s each on 60 vCPUs (AMD EPYC, Intel Xeon).", "r²SCAN+rVV10 relaxation of a slab in our DFT code, 4 runs (132 to 220 atoms): 323 to 1,450 s each on 16 vCPUs (AMD EPYC).", "r²SCAN+rVV10 single point of a slab in our DFT code, 4 runs (132 to 220 atoms): 282 to 394 s each on 16 vCPUs (AMD EPYC)."]}